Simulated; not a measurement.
{"material": "amorphous Si₆₅La₂₁Sc₁₄ oxide", "family": "silicate, aluminate and oxynitride glasses", "design": {"Al": 0, "Mg": 0, "Sr": 0, "La": 21, "Y": 0, "Sc": 14, "Ta": 0, "Ti": 0, "nitrogen": 0}, "nominal_atomic_percent": {"Si": 23.01, "La": 7.43, "Sc": 4.96, "O": 64.6}, "method": "One small cell of this glass, which a learned potential quenched from the melt. r²SCAN in the DFT code relaxed the atoms without spin, in a cell whose volume the potential had set, and HSE06 was run on the result. A gap lies between a cell's highest filled and lowest empty levels at Γ, so tail and defect states count. The formation energy is from the elements' crystals and O₂ and N₂ molecules, with no correction. The quench is many orders of magnitude faster than any real melt's, and the glass has no hydrogen or pores, so a deposited film may be denser or lighter. This composition may crystallise or unmix when it is really melted.", "check_against_measurements": "None of these values has been checked against measurements.", "atoms_in_the_cell": {"La": 6, "O": 51, "Sc": 4, "Si": 18}, "shows_crystalline_order": false, "formation_energy_ev_per_atom": -3.194, "r2scan_gap_ev": 4.088, "hse06_gap_ev": 5.397, "relaxation": {"converged": true, "steps": 9, "energy_change_ev": -0.161, "largest_force_left_ev_per_angstrom": 0.046}, "structure_from_the_learned_potential": {"cubic_cell_side_angstrom": 10.46, "positions_angstrom": {"La": [[3.767, 2.7, 0.416], [0.023, 4.246, 4.467], [3.888, 6.131, 5.517], [4.157, 7.035, 9.262], [7.255, 2.237, 1.893], [4.097, 1.549, 4.197]], "O": [[6.117, 9.802, 7.258], [7.681, 9.813, 9.444], [4.35, 5.118, 0.59], [7.146, 10.052, 2.014], [3.472, 3.502, 5.841], [1.835, 0.208, 4.271], [8.544, 3.62, 5.318], [0.171, 7.399, 7.741], [0.803, 2.616, 0.661], [2.46, 2.58, 2.597], [9.583, 6.498, 5.469], [9.963, 3.034, 8.806], [0.34, 4.77, 6.982], [9.089, 9.84, 3.803], [0.289, 2.279, 6.222], [1.831, 6.103, 4.463], [1.998, 3.128, 8.108], [0.164, 9.647, 6.228], [8.942, 3.804, 0.807], [6.298, 5.019, 8.79], [1.175, 0.28, 1.847], [0.208, 5.869, 2.469], [4.274, 7.947, 6.878], [5.087, 7.544, 1.249], [8.464, 7.67, 2.709], [8.463, 8.739, 7.148], [2.592, 8.598, 9.43], [1.22, 8.344, 3.032], [5.011, 5.703, 3.215], [3.582, 10.374, 7.71], [10.187, 9.829, 8.907], [5.126, 1.466, 1.903], [10.323, 2.133, 3.205], [8.546, 5.781, 7.806], [3.429, 5.348, 7.669], [4.878, 9.624, 9.917], [4.519, 10.102, 5.231], [2.866, 0.856, 10.071], [9.427, 9.352, 0.973], [4.507, 3.109, 8.407], [9.062, 1.296, 0.093], [2.782, 6.502, 2.072], [6.426, 2.243, 4.486], [6.398, 2.691, 10.053], [6.139, 4.696, 5.27], [3.546, 9.678, 2.547], [6.736, 7.072, 4.662], [7.527, 4.958, 2.924], [6.628, 7.513, 8.545], [6.784, 2.942, 7.198], [8.119, 6.396, 10.354]], "Sc": [[0.025, 0.656, 4.92], [5.188, 9.659, 1.416], [8.482, 8.015, 4.806], [8.804, 5.848, 1.619]], "Si": [[6.51, 5.641, 3.963], [1.484, 6.737, 2.998], [3.377, 10.012, 9.312], [7.01, 3.286, 5.593], [8.535, 9.262, 2.34], [1.074, 1.883, 2.122], [3.348, 3.731, 7.426], [4.354, 6.214, 1.776], [6.128, 3.375, 8.632], [7.166, 9.017, 8.144], [7.472, 6.131, 8.936], [9.135, 10.183, 10.088], [9.893, 6.134, 7.019], [4.578, 9.551, 6.716], [9.808, 2.772, 10.394], [10.103, 8.943, 7.544], [0.484, 3.2, 7.529], [1.993, 9.783, 2.902]]}}, "structure_relaxed_by_dft": {"cubic_cell_side_angstrom": 10.46, "positions_angstrom": {"La": [[3.758, 2.69, 0.395], [10.414, 4.259, 4.432], [3.872, 6.141, 5.53], [4.103, 7.088, 9.299], [7.218, 2.156, 1.935], [4.057, 1.525, 4.228]], "O": [[6.113, 9.751, 7.262], [7.681, 9.779, 9.448], [4.35, 5.108, 0.645], [7.148, 10.056, 1.986], [3.515, 3.53, 5.859], [1.797, 0.189, 4.265], [8.545, 3.467, 5.314], [0.192, 7.404, 7.71], [0.786, 2.625, 0.673], [2.483, 2.529, 2.579], [9.558, 6.497, 5.458], [9.971, 3.057, 8.798], [0.331, 4.782, 6.944], [9.077, 9.887, 3.77], [0.367, 2.29, 6.223], [1.814, 6.076, 4.461], [2.009, 3.183, 8.131], [0.052, 9.633, 6.191], [8.922, 3.798, 0.801], [6.347, 4.966, 8.844], [1.146, 0.268, 1.828], [0.245, 5.858, 2.435], [4.241, 7.942, 6.905], [5.122, 7.55, 1.256], [8.492, 7.697, 2.716], [8.448, 8.664, 7.188], [2.53, 8.642, 9.351], [1.201, 8.327, 3.04], [5.094, 5.712, 3.236], [3.609, 10.409, 7.672], [10.186, 9.827, 8.884], [5.123, 1.451, 1.917], [10.357, 2.137, 3.224], [8.548, 5.784, 7.802], [3.423, 5.385, 7.677], [4.8, 9.593, 9.925], [4.551, 10.04, 5.203], [2.82, 0.889, 10.011], [9.43, 9.358, 0.957], [4.503, 3.138, 8.419], [9.062, 1.296, 0.051], [2.848, 6.554, 2.126], [6.349, 2.294, 4.473], [6.363, 2.616, 10.048], [6.228, 4.754, 5.321], [3.509, 9.688, 2.524], [6.78, 7.148, 4.673], [7.667, 5.022, 3.023], [6.595, 7.479, 8.584], [6.76, 2.912, 7.196], [8.174, 6.413, 10.341]], "Sc": [[0.021, 0.688, 4.92], [5.157, 9.634, 1.411], [8.515, 8.07, 4.809], [8.844, 5.854, 1.6]], "Si": [[6.579, 5.692, 4.009], [1.507, 6.727, 3.003], [3.335, 10.046, 9.263], [6.986, 3.278, 5.597], [8.539, 9.276, 2.319], [1.081, 1.871, 2.118], [3.362, 3.774, 7.439], [4.405, 6.216, 1.805], [6.126, 3.343, 8.642], [7.143, 8.967, 8.163], [7.475, 6.117, 8.952], [9.13, 10.179, 10.065], [9.888, 6.149, 7.007], [4.574, 9.529, 6.699], [9.805, 2.775, 10.389], [10.082, 8.93, 7.535], [0.509, 3.223, 7.527], [1.956, 9.77, 2.884]]}}, "run_times": ["a learned potential's quench at 7 K/ps in LAMMPS, 4 melts to a run, 4 runs (401 atoms): 2,743 to 3,949 s each on 4 vCPUs (AMD EPYC, Intel Xeon).", "a learned potential's quench of 6 small cells in LAMMPS (79 atoms): 244 s on 4 vCPUs (AMD EPYC).", "r²SCAN relaxation, 6 runs (79 to 82 atoms): 27 to 97 s each on 16 vCPUs (AMD EPYC, Intel Xeon).", "r²SCAN single point, 6 runs (79 to 82 atoms): 5 to 14 s each on 16 vCPUs (AMD EPYC, Intel Xeon).", "HSE06 single point, 6 runs (79 to 82 atoms): 14 to 37 s each on 16 vCPUs (AMD EPYC, Intel Xeon)."]}